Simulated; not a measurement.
{"material": "Ima2 Ca₂Ga₂O₅(010) on F-43m ZnS(110)", "family": "junctions of semiconductors and insulators", "design": {"substrate": "ZnS", "film": "Ca2Ga2O5", "fit": 1}, "method": "One abrupt interface between two stoichiometric slabs in vacuum, at 0 K, with the film strained to the substrate. Indices are on the axes of each space group's standard setting. Each crystal was relaxed beforehand in r²SCAN+rVV10 in VASP. The learned potential PET-MAD ranked its faces and endings, and with D3 chose the arrangement, and but for magnetic metals and some other magnets set the film's thinning and inner displacements and each slab's far face, which DFT holds as they are. r²SCAN+rVV10 in our DFT code (PAW, 480 eV, dipole correction) relaxed up to 6 Å on each side of the interface, and the same atoms of each slab alone, for up to three pairs of endings. The values are those of the pair with the highest work of separation less the cost of its two cuts, which is the potential's less what the bare slabs gain in DFT. Band edges are those of the unstrained bulk crystals in HSE06, plus any spin–orbit shift from r²SCAN in VASP, lined up by the atoms' potentials in each slab's middle, and followed to the interface along any field there.", "check_against_measurements": {"summary": "The valence offsets were compared with published measurements on 103 pairs, whatever face was measured, and the conduction offsets on 40, many of them derived from measured gaps. They were 0.91 and 0.93 eV off (root mean square). Half of the valence offsets were within 0.38 eV, but 19 missed by over 1 eV, and the worst by 3.9 eV. Sorted afterwards, those with a face that is said to be made neutral by a partly filled plane, or with a warning of a field, did no better than predicting no change, and those with a gap of over 6 eV were about 1.2 eV off. The work and the dipole are unchecked. About a fifth of the library was added after this comparison: most of its magnets, ordered alloys and semimetals, every crystal of over 24 atoms, and those with Pr, Nd or a noble gas.", "properties": {"valence offset": {"bar": "missed, with a mean error in a change of 0.92 eV, against a bar of 0.35 and 1.76 for predicting no change", "least_change_taken_as_resolved": "0.95 eV"}, "conduction offset": {"bar": "missed, with a mean error in a change of 0.70 eV, against a bar of 0.35 and 1.42 for predicting no change", "least_change_taken_as_resolved": "0.95 eV"}}}, "known_limit": "Our DFT code often warns that a k-mesh, which is shifted off Γ, lacks the crystal's symmetry. For 107 bulk crystals with that warning, the HSE06 gaps were within 0.1 eV of VASP's. Its effect on the slabs is untested.", "warnings": ["Nothing tests how far the two crystals would react in time, or whether this interface could be grown. Other faces, endings or oxygen contents can give very different values."], "caution": "Some of these results are doubtful; see the notes after them.", "substrate": {"formula": "ZnS", "space_group": "F-43m", "lattice_lengths_A": [5.37, 5.37, 5.37], "face": "(110)", "cells_in_the_ending": 1, "outer_planes_before_relaxing": "ZnS, ZnS at 1.9 Å", "on_the_relaxed_bare_face": "each element's outermost atom lies at a depth of 0.0 Å for S and 0.6 Å for Zn", "hse06_gap_eV": 3.4, "r2scan_rvv10_gap_without_spin_orbit_coupling_eV": 2.7, "spin_orbit_coupling_included": true, "bare_ionisation_energy_eV": 6.79, "bare_electron_affinity_eV": 3.39}, "film": {"formula": "Ca2Ga2O5", "space_group": "Ima2", "lattice_lengths_A": [14.574, 5.57, 5.346], "face": "(010)", "cells_in_the_ending": 1, "outer_planes_before_relaxing": "O₂, GaO₃ at 0.9 Å, Ca₄Ga₂ at 1.4 Å, GaO₃ at 1.8 Å (the cut goes through a plane of O₄, and leaves it partly filled, with O₂)", "on_the_relaxed_bare_face": "each element's outermost atom lies at a depth of 0.0 Å for O, 0.9 Å for Ga and 0.9 Å for Ca", "note": "The lattice lengths are the unstrained crystal's, and the bare levels the strained film's.", "hse06_gap_eV": 4.0, "r2scan_rvv10_gap_without_spin_orbit_coupling_eV": 2.94, "spin_orbit_coupling_included": true, "bare_ionisation_energy_eV": 7.11, "bare_electron_affinity_eV": 3.11}, "fit": "1 cell of Ca₂Ga₂O₅(010) on 4 of ZnS(110), with [001] along [001], in 81.6 Å² and 206 atoms; the film is strained by +4.2% and +0.5% in the plane and −2.0% along its normal", "values": {"valence_offset_eV": -1.14, "conduction_offset_eV": -0.54, "work_of_separation_J_per_m2": 1.22, "shortest_distance_across_A": 1.96, "interface_dipole_eV": -0.82, "alignment": "staggered (type II), with the lower conduction edge in Ca₂Ga₂O₅ and the higher valence edge in ZnS"}, "standard_errors": {}, "definitions": {"valence_offset_eV": "The film's valence edge less the substrate's.", "conduction_offset_eV": "The film's conduction edge less the substrate's.", "work_of_separation_J_per_m2": "The energy to part the interface into two relaxed slabs, with the film still strained.", "shortest_distance_across_A": "The shortest distance between an atom of the substrate and one of the film.", "interface_dipole_eV": "How far joining raises the film's levels against the substrate's, from where a common vacuum level puts them."}, "search": ["the learned potential PET-MAD, with D3's dispersion, relaxed 48 placings of 3 pairs of endings, and has a work of separation of 1.23 J/m² for this one", "ZnS ends, before relaxing and in one cell of its face, in ZnS, ZnS at 1.9 Å", "Ca₂Ga₂O₅ ends, before relaxing and in one cell of its face, in O₂, GaO₃ at 0.9 Å, Ca₄Ga₂ at 1.4 Å, GaO₃ at 1.8 Å (the cut goes through a plane of O₄, and leaves it partly filled, with O₂)"], "other_endings": ["in the same DFT with Ca₂Ga₂O₅ ending in O₂, GaO₃ at 1.0 Å, Ca₄Ga₂ at 1.4 Å, GaO₃ at 1.9 Å (the cut goes through a plane of O₄, and leaves it partly filled, with O₂), which ranks 0.12 J/m² behind: valence offset −1.42 eV, conduction offset −0.82 eV, dipole −0.96 eV and work of separation 1.09 J/m², with a bare ionisation energy of 7.25 eV for Ca₂Ga₂O₅ and O–Zn nearest across (its joined cell's furthest atom, of O, moved 1.25 Å; less sure, for a rearranged joined cell)", "in the same DFT with Ca₂Ga₂O₅ ending in O₂, GaO₃ at 1.0 Å, Ca₄Ga₂ at 1.4 Å, GaO₃ at 1.9 Å (the cut goes through a plane of O₄, and leaves it partly filled, with O₂), which ranks 0.43 J/m² behind: valence offset −0.99 eV, conduction offset −0.39 eV, dipole −0.63 eV and work of separation 0.78 J/m², with a bare ionisation energy of 7.15 eV for Ca₂Ga₂O₅ and O–Zn nearest across (its joined cell's furthest atom, of Zn, moved 0.60 Å)"], "bonding": "shortest distance across 1.96 Å (O–Zn, the film's atom first); contacts within 1.17 times their covalent radii and 0.7 Å of both atoms' shortest: O–Zn 4.9 per nm² at 1.96–1.99 Å, Ga–S 1.2 per nm² at 2.35 Å, Ca–S 4.9 per nm² at 2.91–3.19 Å", "structure": {"cell_A": [[0.0, 5.37, 0.0], [-15.19, 0.0, 0.0], [0.0, 0.0, 50.4]], "symbols": "Zn S Zn S Zn S Zn S Zn S Zn S Zn S Zn S Zn S Zn S Zn S Zn S Zn S Zn S Zn S Zn S Zn S Zn S Zn S Zn S Zn S Zn S Zn S Zn S Zn S Zn S Zn S Zn S Zn S Zn S Zn S Zn S Zn S Zn S Zn S Zn S Zn S Zn S Zn S Zn S O O O O O Ga Ca Ca Ga Ga Ca Ca Ga O O O O O O O O O O Ga Ca Ca Ga Ga Ca Ca Ga O O O O O O O O O O Ga Ca Ca Ga Ga Ca Ca Ga O O O O O O O O O O Ga Ca Ca Ga Ga Ca Ca Ga O O O O O O O O O O Ga Ca Ca Ga Ga Ca Ca Ga O O O O O O O O O O Ga Ca Ca Ga Ga Ca Ca Ga O O O O O O O O O O Ga Ca Ca Ga Ga Ca Ca Ga O O O O O", "substrate_atoms": 80, "positions_from_the_learned_potential_A": [[-9.5, 3.07, 7.27], [-7.6, 4.12, 6.71], [-11.39, 5.37, 8.65], [-9.49, 1.34, 8.75], [-9.49, 2.7, 10.65], [-11.39, 4.05, 10.61], [-7.6, 5.37, 12.53], [-9.49, 1.34, 12.53], [-9.49, 2.69, 14.42], [-7.6, 4.03, 14.42], [-11.39, 0.0, 16.32], [-9.49, 1.34, 16.32], [-9.49, 2.69, 18.22], [-11.39, 4.03, 18.22], [-11.37, 5.35, 20.12], [-9.49, 1.33, 20.15], [-9.49, 2.5, 22.19], [-11.36, 3.88, 21.92], [-11.73, 5.12, 23.78], [-9.49, 0.83, 23.93], [-5.7, 3.07, 7.27], [-3.8, 4.12, 6.71], [-7.59, 5.37, 8.65], [-5.7, 1.34, 8.75], [-5.7, 2.7, 10.65], [-7.59, 4.05, 10.61], [-3.8, 5.37, 12.53], [-5.7, 1.34, 12.53], [-5.7, 2.69, 14.42], [-3.8, 4.03, 14.42], [-7.6, 0.0, 16.32], [-5.7, 1.34, 16.32], [-5.7, 2.69, 18.22], [-7.6, 4.03, 18.22], [-7.62, 5.35, 20.13], [-5.7, 1.33, 20.1], [-5.65, 2.71, 21.98], [-7.62, 3.88, 21.92], [-7.26, 5.11, 23.78], [-5.71, 1.48, 23.9], [-1.9, 3.07, 7.27], [-0.0, 4.12, 6.71], [-3.8, 5.37, 8.65], [-1.9, 1.34, 8.75], [-1.9, 2.7, 10.65], [-3.8, 4.05, 10.61], [-0.0, 5.37, 12.53], [-1.9, 1.34, 12.53], [-1.9, 2.69, 14.42], [-0.0, 4.03, 14.42], [-3.8, 0.0, 16.32], [-1.9, 1.34, 16.32], [-1.9, 2.69, 18.22], [-3.8, 4.03, 18.22], [-3.79, 0.03, 20.11], [-1.9, 1.38, 20.12], [-1.9, 2.82, 21.95], [-3.8, 4.14, 22.05], [-3.72, 0.27, 23.85], [-1.9, 1.73, 23.92], [-13.29, 3.07, 7.27], [-11.39, 4.12, 6.71], [-15.19, 5.37, 8.65], [-13.29, 1.34, 8.75], [-13.29, 2.7, 10.65], [-15.19, 4.05, 10.61], [-11.39, 5.37, 12.53], [-13.29, 1.34, 12.53], [-13.29, 2.69, 14.42], [-11.39, 4.03, 14.42], [0.0, 0.0, 16.32], [-13.29, 1.34, 16.32], [-13.29, 2.69, 18.22], [0.0, 4.03, 18.22], [-0.01, 0.03, 20.11], [-13.29, 1.33, 20.1], [-13.34, 2.71, 21.98], [-15.18, 4.14, 22.05], [-0.08, 0.27, 23.85], [-13.28, 1.48, 23.9], [-5.68, 3.75, 43.69], [-13.32, 3.75, 43.69], [-1.9, 3.23, 43.18], [-11.14, 0.29, 42.94], [-7.86, 0.29, 42.94], [-1.91, 4.96, 42.77], [-11.65, 2.6, 42.7], [-7.34, 2.6, 42.7], [-13.01, 5.15, 42.59], [-5.98, 5.15, 42.59], [-15.04, 2.58, 42.62], [-3.96, 2.58, 42.63], [-9.5, 5.15, 42.28], [-0.31, 0.28, 42.35], [-3.5, 0.28, 42.35], [-9.5, 3.26, 42.01], [-6.03, 4.07, 41.08], [-12.96, 4.07, 41.08], [-13.18, 1.35, 41.47], [-5.81, 1.35, 41.46], [-9.5, 0.51, 40.54], [-3.57, 2.84, 40.27], [-0.24, 2.84, 40.27], [-9.5, 2.4, 40.28], [-4.08, 5.32, 40.11], [-14.91, 5.32, 40.11], [-5.65, 2.67, 39.92], [-13.34, 2.66, 39.92], [-7.37, 5.36, 39.74], [-11.63, 5.36, 39.74], [-1.9, 2.43, 39.57], [-7.85, 2.69, 39.56], [-11.15, 2.68, 39.55], [-1.9, 0.54, 39.28], [-13.48, 1.31, 38.57], [-5.51, 1.32, 38.56], [-5.52, 4.0, 38.54], [-13.48, 4.0, 38.53], [-1.9, 3.21, 37.83], [-11.14, 0.12, 37.54], [-7.84, 0.14, 37.54], [-1.9, 5.1, 37.55], [-11.66, 2.6, 37.31], [-7.34, 2.62, 37.31], [-13.3, 5.35, 37.19], [-5.7, 5.35, 37.19], [-14.93, 2.62, 37.07], [-4.06, 2.6, 37.07], [-9.49, 5.1, 36.83], [-0.25, 0.13, 36.84], [-3.55, 0.12, 36.83], [-9.5, 3.21, 36.54], [-5.89, 4.0, 35.84], [-13.11, 4.01, 35.84], [-13.11, 1.32, 35.81], [-5.89, 1.31, 35.8], [-9.5, 0.53, 35.11], [-3.55, 2.8, 34.81], [-0.25, 2.82, 34.81], [-9.49, 2.41, 34.82], [-4.06, 5.28, 34.58], [-14.93, 5.3, 34.58], [-5.7, 2.67, 34.46], [-13.29, 2.67, 34.46], [-7.33, 5.3, 34.34], [-11.66, 5.28, 34.34], [-1.9, 2.41, 34.1], [-7.84, 2.82, 34.11], [-11.14, 2.8, 34.1], [-1.9, 0.53, 33.81], [-13.48, 1.31, 33.11], [-5.51, 1.32, 33.11], [-5.52, 4.0, 33.08], [-13.48, 4.0, 33.08], [-1.9, 3.21, 32.38], [-11.14, 0.12, 32.08], [-7.84, 0.14, 32.08], [-1.9, 5.1, 32.09], [-11.66, 2.6, 31.85], [-7.34, 2.62, 31.85], [-13.3, 5.35, 31.73], [-5.7, 5.35, 31.73], [-14.93, 2.62, 31.61], [-4.06, 2.6, 31.61], [-9.49, 5.1, 31.37], [-0.25, 0.13, 31.38], [-3.55, 0.12, 31.38], [-9.5, 3.21, 31.08], [-5.86, 3.92, 30.47], [-13.14, 3.93, 30.47], [-13.14, 1.25, 30.23], [-5.85, 1.25, 30.23], [-9.5, 0.56, 29.68], [-3.54, 2.73, 29.35], [-0.26, 2.76, 29.35], [-9.49, 2.43, 29.35], [-4.0, 5.36, 29.14], [-14.99, 5.34, 29.14], [-5.63, 2.69, 28.97], [-13.36, 2.69, 28.97], [-7.38, 5.22, 29.06], [-11.61, 5.22, 29.06], [-1.9, 2.4, 28.55], [-7.83, 2.88, 28.73], [-11.16, 2.88, 28.73], [-1.9, 0.51, 28.22], [-13.62, 1.58, 27.35], [-5.37, 1.58, 27.35], [-5.51, 4.21, 27.83], [-13.47, 4.2, 27.82], [-1.9, 3.18, 26.87], [-11.13, 0.44, 26.85], [-7.86, 0.43, 26.85], [-1.9, 5.04, 26.53], [-11.46, 2.71, 26.42], [-7.54, 2.7, 26.41], [-13.08, 0.05, 26.45], [-5.91, 0.04, 26.45], [-14.86, 2.9, 25.88], [-4.13, 2.9, 25.88], [-9.5, 5.3, 26.11], [-0.23, 5.15, 25.76], [-3.57, 5.15, 25.76], [-9.5, 3.52, 25.92], [-6.23, 4.17, 25.17], [-12.75, 4.17, 25.16]], "relaxed_positions_A": [[-9.5, 3.07, 7.27], [-7.6, 4.12, 6.71], [-11.39, 5.37, 8.65], [-9.49, 1.34, 8.75], [-9.49, 2.7, 10.65], [-11.39, 4.05, 10.61], [-7.6, 5.37, 12.53], [-9.49, 1.34, 12.53], [-9.49, 2.69, 14.42], [-7.6, 4.03, 14.42], [-11.39, 0.0, 16.32], [-9.49, 1.34, 16.32], [-9.49, 2.69, 18.22], [-11.39, 4.03, 18.22], [-11.38, 5.35, 20.12], [-9.49, 1.32, 20.15], [-9.49, 2.5, 22.19], [-11.36, 3.88, 21.93], [-11.73, 5.11, 23.79], [-9.49, 0.85, 23.96], [-5.7, 3.07, 7.27], [-3.8, 4.12, 6.71], [-7.59, 5.37, 8.65], [-5.7, 1.34, 8.75], [-5.7, 2.7, 10.65], [-7.59, 4.05, 10.61], [-3.8, 5.37, 12.53], [-5.7, 1.34, 12.53], [-5.7, 2.69, 14.42], [-3.8, 4.03, 14.42], [-7.6, 0.0, 16.32], [-5.7, 1.34, 16.32], [-5.7, 2.69, 18.22], [-7.6, 4.03, 18.22], [-7.61, 5.35, 20.12], [-5.7, 1.33, 20.11], [-5.64, 2.71, 21.98], [-7.62, 3.88, 21.93], [-7.26, 5.11, 23.79], [-5.71, 1.48, 23.91], [-1.9, 3.07, 7.27], [-0.0, 4.12, 6.71], [-3.8, 5.37, 8.65], [-1.9, 1.34, 8.75], [-1.9, 2.7, 10.65], [-3.8, 4.05, 10.61], [0.0, 5.37, 12.53], [-1.9, 1.34, 12.53], [-1.9, 2.69, 14.42], [0.0, 4.03, 14.42], [-3.8, 0.0, 16.32], [-1.9, 1.34, 16.32], [-1.9, 2.69, 18.22], [-3.8, 4.03, 18.22], [-3.79, 0.03, 20.1], [-1.9, 1.38, 20.12], [-1.9, 2.82, 21.95], [-3.8, 4.15, 22.06], [-3.72, 0.27, 23.85], [-1.9, 1.73, 23.94], [-13.29, 3.07, 7.27], [-11.39, 4.12, 6.71], [-15.19, 5.37, 8.65], [-13.29, 1.34, 8.75], [-13.29, 2.7, 10.65], [-15.19, 4.05, 10.61], [-11.39, 5.37, 12.53], [-13.29, 1.34, 12.53], [-13.29, 2.69, 14.42], [-11.39, 4.03, 14.42], [0.0, 0.0, 16.32], [-13.29, 1.34, 16.32], [-13.29, 2.69, 18.22], [0.0, 4.03, 18.22], [-0.0, 0.03, 20.1], [-13.29, 1.33, 20.11], [-13.35, 2.71, 21.98], [-15.19, 4.15, 22.06], [-0.07, 0.27, 23.85], [-13.28, 1.48, 23.91], [-5.68, 3.75, 43.69], [-13.32, 3.76, 43.69], [-1.9, 3.23, 43.18], [-11.14, 0.29, 42.93], [-7.86, 0.29, 42.93], [-1.91, 4.96, 42.77], [-11.65, 2.6, 42.7], [-7.34, 2.6, 42.7], [-13.01, 5.16, 42.59], [-5.98, 5.16, 42.59], [-15.04, 2.59, 42.62], [-3.96, 2.58, 42.63], [-9.5, 5.15, 42.28], [-0.31, 0.28, 42.35], [-3.5, 0.28, 42.35], [-9.5, 3.27, 42.0], [-6.03, 4.07, 41.08], [-12.96, 4.07, 41.07], [-13.18, 1.35, 41.47], [-5.81, 1.36, 41.46], [-9.5, 0.51, 40.54], [-3.57, 2.85, 40.27], [-0.24, 2.84, 40.27], [-9.5, 2.4, 40.28], [-4.08, 5.32, 40.11], [-14.92, 5.32, 40.11], [-5.65, 2.67, 39.92], [-13.34, 2.67, 39.91], [-7.37, 5.37, 39.74], [-11.63, 5.36, 39.74], [-1.9, 2.43, 39.57], [-7.85, 2.69, 39.56], [-11.15, 2.68, 39.55], [-1.9, 0.54, 39.28], [-13.48, 1.32, 38.57], [-5.52, 1.32, 38.56], [-5.52, 4.01, 38.54], [-13.48, 4.0, 38.53], [-1.9, 3.22, 37.83], [-11.14, 0.12, 37.54], [-7.84, 0.14, 37.53], [-1.9, 5.1, 37.55], [-11.66, 2.6, 37.3], [-7.34, 2.62, 37.3], [-13.3, 5.35, 37.19], [-5.7, 5.35, 37.19], [-14.93, 2.62, 37.07], [-4.06, 2.6, 37.07], [-9.49, 5.1, 36.82], [-0.25, 0.14, 36.84], [-3.55, 0.12, 36.83], [-9.5, 3.22, 36.54], [-5.89, 4.0, 35.84], [-13.11, 4.01, 35.83], [-13.11, 1.32, 35.81], [-5.89, 1.32, 35.8], [-9.5, 0.53, 35.1], [-3.55, 2.8, 34.81], [-0.25, 2.82, 34.81], [-9.49, 2.42, 34.82], [-4.06, 5.29, 34.58], [-14.93, 5.3, 34.58], [-5.7, 2.67, 34.46], [-13.29, 2.67, 34.46], [-7.34, 5.31, 34.34], [-11.66, 5.29, 34.34], [-1.9, 2.41, 34.1], [-7.84, 2.82, 34.11], [-11.14, 2.8, 34.1], [-1.9, 0.53, 33.81], [-13.48, 1.32, 33.11], [-5.52, 1.32, 33.11], [-5.52, 4.01, 33.08], [-13.48, 4.0, 33.07], [-1.9, 3.22, 32.38], [-11.14, 0.12, 32.08], [-7.84, 0.14, 32.08], [-1.9, 5.1, 32.09], [-11.66, 2.6, 31.85], [-7.34, 2.62, 31.85], [-13.3, 5.35, 31.73], [-5.7, 5.35, 31.73], [-14.93, 2.62, 31.61], [-4.06, 2.6, 31.61], [-9.49, 5.1, 31.37], [-0.25, 0.14, 31.38], [-3.55, 0.12, 31.37], [-9.5, 3.22, 31.08], [-5.86, 3.92, 30.48], [-13.13, 3.92, 30.48], [-13.14, 1.25, 30.24], [-5.84, 1.25, 30.23], [-9.5, 0.56, 29.69], [-3.53, 2.74, 29.35], [-0.27, 2.76, 29.35], [-9.5, 2.43, 29.35], [-4.0, 5.37, 29.14], [-14.99, 5.36, 29.14], [-5.64, 2.69, 28.97], [-13.35, 2.69, 28.97], [-7.37, 5.22, 29.07], [-11.62, 5.22, 29.07], [-1.9, 2.4, 28.55], [-7.83, 2.88, 28.73], [-11.16, 2.88, 28.73], [-1.9, 0.52, 28.22], [-13.61, 1.59, 27.36], [-5.38, 1.59, 27.36], [-5.52, 4.22, 27.84], [-13.47, 4.22, 27.84], [-1.9, 3.19, 26.89], [-11.13, 0.44, 26.87], [-7.86, 0.44, 26.87], [-1.9, 5.05, 26.53], [-11.46, 2.7, 26.41], [-7.53, 2.7, 26.41], [-13.08, 0.05, 26.46], [-5.91, 0.05, 26.46], [-14.86, 2.91, 25.9], [-4.13, 2.91, 25.9], [-9.49, 5.3, 26.13], [-0.22, 5.16, 25.77], [-3.58, 5.16, 25.77], [-9.5, 3.52, 25.96], [-6.24, 4.17, 25.18], [-12.75, 4.17, 25.18]], "largest_force_eV_per_A": 0.036}, "notes_on_the_results": {"warnings": ["Ca₂Ga₂O₅'s bare levels, and so the dipole, are those of its partly filled plane, and may be far from a real surface's. So may the line-up, where the crystals hardly bond."]}, "run_times": ["structure search with the learned potential PET-MAD and D3 (206 atoms): 825 s on 16 vCPUs (AMD EPYC).", "r²SCAN+rVV10 potentials and edges of a bulk crystal in our DFT code, 2 runs (2 to 18 atoms): 4 to 12 s each on 16 vCPUs (AMD EPYC).", "HSE06 band edges of a bulk crystal in our DFT code (2 atoms): 9 s on 16 vCPUs (Intel Xeon).", "HSE06 band edges of a bulk crystal in our DFT code (18 atoms): 12 s on 60 vCPUs (AMD EPYC).", "r²SCAN+rVV10 relaxation of a slab in our DFT code, 7 runs (80 to 206 atoms): 43 to 1,696 s each on 16 vCPUs (AMD EPYC, Intel Xeon).", "r²SCAN+rVV10 single point of a slab in our DFT code, 7 runs (80 to 206 atoms): 54 to 652 s each on 16 vCPUs (AMD EPYC, Intel Xeon)."]}